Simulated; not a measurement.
{"material": "P4₂/mnm TaO₂(100) on R-3m YOF(0001)", "family": "metals on semiconductors and insulators", "design": {"substrate": "YOF", "film": "TaO2", "fit": 1}, "method": "One abrupt interface between two stoichiometric slabs in vacuum, at 0 K, with the film strained to the substrate. Indices are on the axes of each space group's standard setting. Each crystal was relaxed beforehand in r²SCAN+rVV10 in VASP. The learned potential PET-MAD ranked its faces and endings, and with D3 chose the arrangement, and but for magnetic metals and some other magnets set the film's thinning and inner displacements and each slab's far face, which DFT holds as they are. r²SCAN+rVV10 in our DFT code (PAW, 480 eV, dipole correction) relaxed up to 6 Å on each side of the interface, and the same atoms of each slab alone, for up to three pairs of endings. The values are those of the pair with the highest work of separation less the cost of its two cuts, which is the potential's less what the bare slabs gain in DFT. Band edges are those of the unstrained bulk crystals in HSE06, plus any spin–orbit shift from r²SCAN in VASP, lined up by the atoms' potentials in each slab's middle, and followed to the interface along any field there.", "check_against_measurements": {"summary": "The barriers were compared with published measurements on 249 pairs, whatever face was measured and with a pair's two barriers related by its measured gap, and were 0.45 eV off for electrons and 0.53 for holes (root mean square), with the largest misses on wide gaps. Their differences between two substrates under one metal beat predicting none, though for electrons only narrowly without the gaps of over 5 eV, but those between two metals on one substrate didn't: they were 0.44 eV off against 0.38, though 70% of those measured at 0.2 eV or more had the right sign. The works were compared with those of 62 pairs, mostly from liquid drops on ceramics or glass and then raised by 28% (the median by which the solid metals' calculated surface energies exceed their liquids' measured surface tensions), and were 0.76 J/m² too high on average, most of all on nitrides, SiC and diamond, and their differences were worse than predicting none (1.04 against 0.54 J/m²). The dipole is unchecked. Where two metals' barriers were calculated to differ by 0.65 eV or more, the measured difference was typically a third of that, so a ranking of metals is the calculation's, and may not hold in real contacts. The 25 electron barriers that were calculated at 0.6 eV or less, with 1.5 eV or more for holes, were 0.5 eV too low on average. About a fifth of the library was added after this comparison: most of its magnets, ordered alloys and semimetals, every crystal of over 24 atoms, and those with Pr, Nd or a noble gas. Eleven electron barriers with those metals, seven of them Cr's, were then 0.77 eV off, or 0.43 without Cr on BN, which was 2.2 eV too low. Three more were stopped unfinished.", "properties": {"electron barrier": {"bar": "missed, with an error in a change of substrate of 0.63 eV, against a bar of 0.40 and 1.31 for predicting no change", "least_change_taken_as_resolved": "0.65 eV"}, "hole barrier": {"bar": "missed, with an error in a change of substrate of 0.80 eV, against a bar of 0.40 and 1.71 for predicting no change", "least_change_taken_as_resolved": "0.8 eV"}}, "failed": {"a barrier's change between two metals on one substrate": "an error of 0.44 eV, against a bar of 0.40 and 0.38 for predicting no change", "work of separation": "an error in a change of 1.04 J/m², against a bar of 0.45 and 0.54 for predicting no change"}}, "known_limit": "Against measurements of liquid metals on crystals with a gap, this method's works of separation did worse than predicting no change. They are those of ideal, clean faces, and can be many times the measured ones, above all on diamond, SiC and nitrides. Our DFT code often warns that a k-mesh, which is shifted off Γ, lacks the crystal's symmetry. For 107 bulk crystals with that warning, the HSE06 gaps were within 0.1 eV of VASP's. Its effect on the slabs is untested.", "warnings": ["Nothing tests how far the two crystals would react in time, or whether this interface could be grown. Other faces, endings or oxygen contents can give very different values."], "caution": "Some of these results are doubtful; see the notes after them.", "substrate": {"formula": "YOF", "space_group": "R-3m", "lattice_lengths_A": [3.786, 3.786, 18.832], "face": "(0001)", "cells_in_the_ending": 1, "outer_planes_before_relaxing": "F, Y at 1.0 Å, O at 1.6 Å", "on_the_relaxed_bare_face": "each element's outermost atom lies at a depth of 0.0 Å for F, 1.1 Å for Y and 1.6 Å for O", "hse06_gap_eV": 6.66, "r2scan_rvv10_gap_without_spin_orbit_coupling_eV": 5.47, "spin_orbit_coupling_included": true, "bare_ionisation_energy_eV": 7.53, "bare_electron_affinity_eV": 0.87}, "film": {"formula": "TaO2", "space_group": "P4_2/mnm", "lattice_lengths_A": [4.948, 4.948, 2.853], "face": "(100)", "cells_in_the_ending": 1, "outer_planes_before_relaxing": "O, Ta at 1.1 Å, O at 2.1 Å, O at 2.5 Å", "on_the_relaxed_bare_face": "each element's outermost atom lies at a depth of 0.0 Å for O and 1.0 Å for Ta", "note": "The lattice lengths are the unstrained crystal's, and the bare levels the strained film's.", "bare_work_function_eV": 4.26}, "fit": "6 cells of TaO₂(100) on 7 of YOF(0001), with [013] along [41-50], in 86.9 Å² and 216 atoms; the film is strained by +1.3% and +1.2% in the plane and −1.7% along its normal", "values": {"electron_barrier_eV": 1.96, "hole_barrier_eV": 4.7, "work_of_separation_J_per_m2": 1.02, "shortest_distance_across_A": 2.03, "interface_dipole_eV": 1.43}, "standard_errors": {}, "definitions": {"electron_barrier_eV": "The substrate's conduction edge less the Fermi level.", "hole_barrier_eV": "The Fermi level less the substrate's valence edge.", "work_of_separation_J_per_m2": "The energy to part the interface into two relaxed slabs, with the film still strained.", "shortest_distance_across_A": "The shortest distance between an atom of the substrate and one of the film.", "interface_dipole_eV": "How far joining raises the film's levels against the substrate's, from where a common vacuum level puts them."}, "search": ["the learned potential PET-MAD, with D3's dispersion, relaxed 32 placings, and has a work of separation of 1.23 J/m² for this one", "YOF ends, before relaxing and in one cell of its face, in F, Y at 1.0 Å, O at 1.6 Å", "TaO₂ ends, before relaxing and in one cell of its face, in O, Ta at 1.1 Å, O at 2.1 Å, O at 2.5 Å"], "other_endings": [], "bonding": "shortest distance across 2.03 Å (Ta–F, the film's atom first); contacts within 1.17 times their covalent radii and 0.7 Å of both atoms' shortest: Ta–F 5.8 per nm² at 2.03–2.26 Å, O–Y 8.1 per nm² at 2.29–2.92 Å", "structure": {"cell_A": [[-1.893, 9.836, 0.0], [-7.572, -6.558, 0.0], [0.0, 0.0, 44.8]], "symbols": "F Y O O Y F F Y O O Y F F Y O O Y F F Y O O Y F F Y O O Y F F Y O O Y F F Y O O Y F F Y O O Y F F Y O O Y F F Y O O Y F F Y O O Y F F Y O O Y F F Y O O Y F F Y O O Y F F Y O O Y F F Y O O Y F F Y O O Y F F Y O O Y F F Y O O Y F F Y O O Y F F Y O O Y F O Ta O O Ta O O Ta O O Ta O O Ta O O Ta O O Ta O O Ta O O Ta O O Ta O O Ta O O Ta O O Ta O O Ta O O Ta O O Ta O O Ta O O Ta O O Ta O O Ta O O Ta O O Ta O O Ta O O Ta O O Ta O O Ta O O Ta O O Ta O O Ta O O Ta O", "substrate_atoms": 126, "positions_from_the_learned_potential_A": [[-3.78, -2.18, 7.12], [-5.68, -1.09, 8.18], [-5.68, -3.28, 8.75], [-5.68, -1.09, 10.44], [-7.57, 0.0, 11.0], [-3.79, -2.19, 12.06], [-3.79, -0.0, 13.41], [-3.79, -2.19, 14.46], [-5.68, -1.09, 15.02], [-3.79, -2.19, 16.73], [-5.68, -1.09, 17.29], [-5.68, -3.28, 18.33], [-5.67, -1.1, 19.75], [-7.54, -0.04, 20.71], [-3.77, -2.2, 21.33], [-3.82, -0.03, 23.11], [-3.72, -2.2, 23.56], [-4.66, -1.44, 25.48], [-5.68, 1.1, 7.12], [-7.57, 2.19, 8.18], [-7.57, 0.0, 8.75], [-7.57, 2.19, 10.44], [-0.0, 0.0, 11.0], [-5.68, 1.09, 12.06], [-5.68, 3.28, 13.41], [-5.68, 1.09, 14.46], [-7.57, 2.19, 15.02], [-5.68, 1.09, 16.73], [-7.57, 2.19, 17.29], [-7.57, 0.0, 18.33], [-7.55, 2.21, 19.75], [-7.57, -6.54, 20.71], [-5.7, 1.1, 21.36], [-5.59, 3.35, 23.08], [-5.7, 1.13, 23.58], [-7.53, 2.18, 24.15], [-1.89, 1.1, 7.12], [-3.79, 2.19, 8.18], [-3.78, 0.0, 8.75], [-3.79, 2.19, 10.44], [-5.68, 3.28, 11.0], [-1.89, 1.09, 12.06], [-1.89, 3.28, 13.41], [-1.89, 1.09, 14.46], [-3.79, 2.19, 15.02], [-1.89, 1.09, 16.73], [-3.79, 2.19, 17.29], [-3.79, 0.0, 18.33], [-3.82, 2.19, 19.75], [-5.7, 3.31, 20.76], [-1.94, 1.11, 21.3], [-2.01, 3.33, 23.04], [-1.93, 1.11, 23.53], [-2.79, 4.22, 25.57], [-3.78, 4.38, 7.12], [-5.68, 5.46, 8.18], [-5.68, 3.28, 8.75], [-5.68, 5.47, 10.44], [-5.68, -3.28, 11.0], [-3.79, 4.37, 12.06], [-3.79, 6.56, 13.41], [-3.79, 4.37, 14.46], [-5.68, 5.46, 15.02], [-3.79, 4.37, 16.73], [-5.68, 5.46, 17.29], [-5.68, 3.28, 18.33], [-5.71, 5.46, 19.74], [-5.66, -3.31, 20.74], [-3.8, 4.44, 21.29], [-3.69, 6.63, 23.07], [-3.82, 4.47, 23.55], [-4.88, 6.04, 25.29], [-7.57, 4.38, 7.12], [-7.57, -4.37, 8.18], [-9.46, 3.28, 8.75], [-7.57, -4.37, 10.44], [-1.89, 3.28, 11.0], [-7.57, 4.37, 12.06], [-5.68, -3.28, 13.41], [-7.57, 4.37, 14.46], [-7.57, -4.37, 15.02], [-7.57, 4.37, 16.73], [-7.57, -4.37, 17.29], [-9.47, 3.28, 18.33], [-7.56, -4.4, 19.73], [-1.94, 3.29, 20.7], [-7.6, 4.38, 21.42], [-5.61, -3.25, 23.15], [-7.73, 4.34, 23.69], [-7.76, -4.39, 24.59], [-7.57, -2.18, 7.12], [-1.89, 5.46, 8.18], [-1.89, 3.28, 8.75], [-1.89, 5.47, 10.44], [-3.79, 6.56, 11.0], [-7.57, -2.19, 12.06], [-7.57, -0.0, 13.41], [-7.57, -2.19, 14.46], [-1.89, 5.46, 15.02], [-7.57, -2.19, 16.73], [-1.89, 5.46, 17.29], [-1.89, 3.28, 18.33], [-1.87, 5.46, 19.72], [-3.76, 6.58, 20.68], [-7.57, -2.26, 21.3], [-7.53, -0.17, 23.09], [-7.61, -2.33, 23.53], [-6.28, 0.74, 25.8], [-1.89, 7.65, 7.12], [-1.89, -1.09, 8.18], [-3.78, 6.56, 8.75], [-1.89, -1.09, 10.44], [-3.79, 0.0, 11.0], [-1.89, 7.65, 12.06], [-1.89, 9.84, 13.41], [-1.89, 7.65, 14.46], [-1.89, -1.09, 15.02], [-1.89, 7.65, 16.73], [-1.89, -1.09, 17.29], [-3.79, 6.56, 18.33], [-1.89, -1.08, 19.74], [-3.8, 0.0, 20.73], [-1.83, 7.63, 21.26], [-0.11, -0.02, 23.0], [-1.78, 7.67, 23.47], [-8.55, 3.42, 25.87], [-0.88, -0.04, 37.68], [-2.12, 0.8, 36.45], [-5.88, -4.38, 35.69], [-1.06, 1.73, 35.16], [-6.85, -5.2, 34.08], [-6.94, -3.37, 33.1], [-0.35, 0.42, 32.73], [-2.1, 0.82, 31.66], [-5.72, -4.24, 30.63], [-1.04, 1.84, 30.37], [-6.91, -5.07, 29.28], [-6.91, -3.4, 28.09], [-0.52, 0.5, 28.0], [-2.27, 0.71, 26.98], [-5.44, -4.07, 25.84], [-4.67, -3.32, 37.68], [-5.9, -2.48, 36.45], [-2.1, -1.1, 35.69], [-4.84, -1.55, 35.16], [-3.06, -1.92, 34.08], [-3.15, -0.09, 33.1], [-4.14, -2.86, 32.73], [-5.89, -2.46, 31.66], [-1.95, -0.95, 30.56], [-4.74, -1.5, 30.25], [-2.95, -2.05, 29.24], [-3.35, -0.25, 28.15], [-4.11, -2.91, 27.76], [-5.87, -2.42, 26.79], [-1.69, -0.53, 25.44], [-8.46, 1.05, 37.68], [-2.12, 8.45, 36.45], [-5.88, 3.28, 35.69], [-8.63, 2.82, 35.16], [-6.85, 2.45, 34.08], [-6.94, 4.28, 33.1], [-7.92, 1.52, 32.73], [-2.1, 8.47, 31.66], [-5.74, 3.41, 30.6], [-8.54, 2.91, 30.28], [-6.76, 2.4, 29.22], [-7.02, 4.25, 28.23], [-8.06, 1.69, 27.85], [-2.19, 8.73, 26.79], [-5.43, 3.58, 25.84], [-4.67, 4.33, 37.68], [-5.9, 5.18, 36.45], [-2.1, 6.55, 35.69], [-4.84, 6.1, 35.16], [-3.06, 5.73, 34.08], [-3.15, 7.56, 33.1], [-4.14, 4.79, 32.73], [-5.89, 5.19, 31.66], [-1.94, 6.69, 30.59], [-4.78, 6.08, 30.3], [-3.06, 5.83, 29.19], [-3.19, 7.55, 28.02], [-4.11, 4.76, 27.8], [-5.88, 5.08, 26.9], [-1.56, 7.11, 25.77], [-6.56, -1.14, 37.68], [-7.79, -0.29, 36.45], [-3.99, 1.09, 35.69], [-6.74, 0.64, 35.16], [-4.96, 0.26, 34.08], [-5.05, 2.09, 33.1], [-6.03, -0.67, 32.73], [-7.78, -0.27, 31.66], [-3.84, 1.21, 30.58], [-6.71, 0.71, 30.37], [-5.06, 0.37, 29.25], [-5.01, 2.11, 28.11], [-5.98, -0.8, 27.9], [-7.7, -0.08, 26.96], [-3.32, 1.61, 25.44], [-2.78, 2.14, 37.68], [-4.01, 2.99, 36.45], [-7.78, -2.19, 35.69], [-2.95, 3.91, 35.16], [-1.17, 3.54, 34.08], [-1.26, 5.37, 33.1], [-2.24, 2.61, 32.73], [-3.99, 3.01, 31.66], [-7.6, -2.01, 30.59], [-2.86, 3.97, 30.23], [-1.05, 3.54, 29.24], [-1.24, 5.4, 28.17], [-2.08, 2.62, 27.75], [-3.8, 2.93, 26.8], [-7.35, -1.7, 25.79]], "relaxed_positions_A": [[-3.78, -2.18, 7.12], [-5.68, -1.09, 8.18], [-5.68, -3.28, 8.75], [-5.68, -1.09, 10.44], [-7.57, 0.0, 11.0], [-3.79, -2.19, 12.06], [-3.79, 0.0, 13.41], [-3.79, -2.19, 14.46], [-5.68, -1.09, 15.02], [-3.79, -2.19, 16.73], [-5.68, -1.09, 17.29], [-5.68, -3.28, 18.33], [-5.67, -1.1, 19.71], [-7.52, -0.05, 20.75], [-3.76, -2.2, 21.3], [-3.81, -0.05, 23.02], [-3.72, -2.19, 23.58], [-4.89, -1.43, 25.33], [-5.68, 1.1, 7.12], [-7.57, 2.19, 8.18], [-7.57, 0.0, 8.75], [-7.57, 2.19, 10.44], [-0.0, 0.0, 11.0], [-5.68, 1.09, 12.06], [-5.68, 3.28, 13.41], [-5.68, 1.09, 14.46], [-7.57, 2.19, 15.02], [-5.68, 1.09, 16.73], [-7.57, 2.19, 17.29], [-7.57, 0.0, 18.33], [-7.54, 2.22, 19.7], [-7.57, -6.54, 20.73], [-5.69, 1.1, 21.36], [-5.53, 3.33, 23.03], [-5.64, 1.13, 23.66], [-7.5, 2.19, 23.97], [-1.89, 1.1, 7.12], [-3.79, 2.19, 8.18], [-3.78, 0.0, 8.75], [-3.79, 2.19, 10.44], [-5.68, 3.28, 11.0], [-1.89, 1.09, 12.06], [-1.89, 3.28, 13.41], [-1.89, 1.09, 14.46], [-3.79, 2.19, 15.02], [-1.89, 1.09, 16.73], [-3.79, 2.19, 17.29], [-3.79, 0.0, 18.33], [-3.83, 2.19, 19.7], [-5.7, 3.3, 20.79], [-1.95, 1.13, 21.27], [-2.03, 3.35, 22.99], [-1.97, 1.11, 23.52], [-2.86, 4.19, 25.53], [-3.78, 4.38, 7.12], [-5.68, 5.46, 8.18], [-5.68, 3.28, 8.75], [-5.68, 5.47, 10.44], [-5.68, -3.28, 11.0], [-3.79, 4.37, 12.06], [-3.79, 6.56, 13.41], [-3.79, 4.37, 14.46], [-5.68, 5.46, 15.02], [-3.79, 4.37, 16.73], [-5.68, 5.46, 17.29], [-5.68, 3.28, 18.33], [-5.72, 5.46, 19.69], [-5.66, -3.32, 20.77], [-3.81, 4.46, 21.24], [-3.68, 6.65, 23.0], [-3.84, 4.5, 23.56], [-5.01, 6.03, 25.14], [-7.57, 4.38, 7.12], [-7.57, -4.37, 8.18], [-9.46, 3.28, 8.75], [-7.57, -4.37, 10.44], [-1.89, 3.28, 11.0], [-7.57, 4.37, 12.06], [-5.68, -3.28, 13.41], [-7.57, 4.37, 14.46], [-7.57, -4.37, 15.02], [-7.57, 4.37, 16.73], [-7.57, -4.37, 17.29], [-9.47, 3.28, 18.33], [-7.55, -4.4, 19.68], [-1.95, 3.3, 20.71], [-7.6, 4.36, 21.42], [-5.62, -3.25, 23.08], [-7.75, 4.35, 23.76], [-7.8, -4.38, 24.48], [-7.57, -2.18, 7.12], [-1.89, 5.46, 8.18], [-1.89, 3.28, 8.75], [-1.89, 5.47, 10.44], [-3.79, 6.56, 11.0], [-7.57, -2.19, 12.06], [-7.57, 0.0, 13.41], [-7.57, -2.19, 14.46], [-1.89, 5.46, 15.02], [-7.57, -2.19, 16.73], [-1.89, 5.46, 17.29], [-1.89, 3.28, 18.33], [-1.87, 5.46, 19.67], [-3.75, 6.59, 20.7], [-7.58, -2.27, 21.26], [-7.52, -0.18, 23.06], [-7.62, -2.33, 23.53], [-6.38, 0.77, 25.8], [-1.89, 7.65, 7.12], [-1.89, -1.09, 8.18], [-3.78, 6.56, 8.75], [-1.89, -1.09, 10.44], [-3.79, 0.0, 11.0], [-1.89, 7.65, 12.06], [-1.89, 9.84, 13.41], [-1.89, 7.65, 14.46], [-1.89, -1.09, 15.02], [-1.89, 7.65, 16.73], [-1.89, -1.09, 17.29], [-3.79, 6.56, 18.33], [-1.89, -1.08, 19.7], [-3.81, -0.0, 20.74], [-1.81, 7.64, 21.23], [-0.15, -0.02, 22.96], [-1.77, 7.68, 23.48], [-8.71, 3.34, 25.66], [-1.07, -0.07, 37.62], [-2.3, 0.78, 36.39], [-6.07, -4.4, 35.63], [-1.24, 1.7, 35.11], [-7.04, -5.23, 34.03], [-7.13, -3.4, 33.04], [-0.54, 0.4, 32.67], [-2.29, 0.8, 31.6], [-5.93, -4.29, 30.59], [-1.26, 1.8, 30.28], [-7.11, -5.09, 29.22], [-7.07, -3.44, 28.01], [-0.68, 0.51, 27.81], [-2.49, 0.69, 26.89], [-5.58, -4.1, 25.74], [-4.86, -3.35, 37.62], [-6.09, -2.5, 36.39], [-2.28, -1.12, 35.63], [-5.03, -1.58, 35.11], [-3.25, -1.95, 34.03], [-3.34, -0.12, 33.04], [-4.32, -2.88, 32.67], [-6.07, -2.48, 31.6], [-2.13, -0.96, 30.5], [-4.94, -1.57, 30.21], [-3.14, -2.07, 29.19], [-3.52, -0.27, 28.08], [-4.25, -2.93, 27.64], [-6.09, -2.45, 26.72], [-1.85, -0.55, 25.33], [-8.64, 1.02, 37.62], [-2.3, 8.43, 36.39], [-6.07, 3.25, 35.63], [-8.81, 2.8, 35.11], [-7.04, 2.42, 34.03], [-7.13, 4.25, 33.04], [-8.11, 1.49, 32.67], [-2.29, 8.45, 31.6], [-5.95, 3.37, 30.57], [-8.77, 2.87, 30.22], [-6.94, 2.33, 29.15], [-7.18, 4.24, 28.17], [-8.29, 1.76, 27.77], [-2.38, 8.68, 26.71], [-5.58, 3.61, 25.73], [-4.86, 4.3, 37.62], [-6.09, 5.15, 36.39], [-2.28, 6.53, 35.63], [-5.03, 6.08, 35.11], [-3.25, 5.7, 34.03], [-3.34, 7.53, 33.04], [-4.32, 4.77, 32.67], [-6.07, 5.17, 31.6], [-2.12, 6.65, 30.56], [-4.98, 6.02, 30.23], [-3.26, 5.82, 29.14], [-3.37, 7.54, 27.93], [-4.26, 4.75, 27.69], [-6.06, 5.07, 26.89], [-1.65, 7.13, 25.7], [-6.75, -1.16, 37.62], [-7.98, -0.32, 36.39], [-4.18, 1.06, 35.63], [-6.92, 0.61, 35.11], [-5.14, 0.24, 34.03], [-5.23, 2.07, 33.04], [-6.22, -0.7, 32.67], [-7.97, -0.3, 31.6], [-4.03, 1.18, 30.54], [-6.89, 0.67, 30.34], [-5.26, 0.37, 29.17], [-5.17, 2.14, 28.03], [-6.08, -0.89, 27.86], [-7.78, -0.04, 27.05], [-3.54, 1.62, 25.29], [-2.96, 2.12, 37.62], [-4.19, 2.96, 36.39], [-7.96, -2.22, 35.63], [-3.14, 3.89, 35.11], [-1.36, 3.52, 34.03], [-1.45, 5.35, 33.04], [-2.43, 2.58, 32.67], [-4.18, 2.98, 31.6], [-7.79, -2.04, 30.54], [-3.06, 3.93, 30.16], [-1.23, 3.5, 29.18], [-1.36, 5.43, 28.15], [-2.26, 2.59, 27.66], [-3.98, 2.92, 26.73], [-7.54, -1.68, 25.73]], "largest_force_eV_per_A": 0.058}, "notes_on_the_results": {"warnings": ["The joined cell has rearranged, moving an atom of F in YOF by 3.8 Å, and another search could end elsewhere.", "The crystals have begun to react or mix, and the values include that. These atoms have lost at least half of their shortest bonds to their own crystal, and are bonded to the other: 3 F of YOF (from Y to Ta)."]}, "run_times": ["structure search with the learned potential PET-MAD and D3 (216 atoms): 919 s on 16 vCPUs (AMD EPYC).", "r²SCAN+rVV10 potentials and edges of a bulk crystal in our DFT code (6 atoms): 11 s on 16 vCPUs (AMD EPYC).", "HSE06 band edges of a bulk crystal in our DFT code (6 atoms): 9 s on 16 vCPUs (AMD EPYC).", "r²SCAN+rVV10 relaxation of a slab in our DFT code, 3 runs (90 to 216 atoms): 29 to 2,510 s each on 16 vCPUs (AMD EPYC, Intel Xeon).", "r²SCAN+rVV10 single point of a slab in our DFT code (216 atoms): 227 s on 60 vCPUs (Intel Xeon).", "r²SCAN+rVV10 single point of a slab in our DFT code, 2 runs (90 to 126 atoms): 89 to 242 s each on 16 vCPUs (AMD EPYC, Intel Xeon)."]}